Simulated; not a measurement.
{"property": "binding of a point defect to a dislocation", "host": "Nb", "host_structure": "bcc", "dislocation": "1/2⟨111⟩ 71° mixed dislocation", "burgers_vector": "1/2⟨111⟩, 2.83 Å long", "line": "⟨111⟩", "glide_plane": "{110}", "defect": "interstitial He", "series": ["Interstitials at the 1/2⟨111⟩ 71° mixed dislocation in Nb, by defect", "Interstitial He at the dislocations of Nb, by dislocation", "Interstitial He at the 1/2⟨111⟩ 71° mixed dislocation in bcc elements, by host"], "definition": "The defect's energy in the perfect crystal less that at its best place found at the core, each over the same cell without it, so that a positive value means attraction. The defect is defined by the atoms added and removed, and may take any shape.", "cell": "A periodic cell of 414 atoms, 8.5 Å long along the line, has two straight dislocations of opposite sign. Each lies 19 Å from the nearest other, and the cell was strained to cancel its mean normal stresses across the line, which leaves shear stresses of up to 0.2 GPa. One dislocation takes the defect.", "method": "Plane-wave PAW DFT in our DFT code, at 0 K, with no vibrations or spin–orbit coupling. Every run has a cutoff of 330 eV (the middle of its fade, and below the program's default for many elements) and Gaussian smearing of 0.25 eV. PBEsol relaxed the structures, at its own lattice. The values in r²SCAN and RPBE are single points on those, scaled to each one's own volume. Each supercell's energy follows our DFT code's search for lower electronic states, magnetic ones included. The reference is a perfect supercell of 216 atoms with the same length along the line. Forces are under 0.02 eV/Å, with the atoms over 11 Å across the line from the defect held, on a 1×1×2 k-mesh that is shifted by a quarter step. Half-shifted meshes of 2×2×7 and 3×3×7 in the two cells, run from the same moments with no new search, change PBEsol's binding by +0.03 eV, which is added to each method's value. They also decide between places within 0.08 eV.", "search": "At the core the learned potential PET-MAD made 88 relaxations, from unlike hollows and other places and from random leaps. DFT relaxed 4 structures: the lowest of those. The perfect crystal was searched likewise, with 2 in DFT.", "known_errors": "This kind of calculation narrowly missed its check against measurements. r²SCAN gave 9 of 13 bindings within a factor of 1.5 (median error 18%), while H in Al, N in Fe, O in Ta and Ag in Al were 36 to 70% too weak. Differences between like cases had 13 of 16 signs right, but a median error of 53%, where 50% was allowed. That covers only the hosts Al, Fe, Ni, Cu, Ag, Ta and W. In a test with embedded-atom potentials, this cell bound a vacancy 14% more strongly in W and 15% more strongly in Fe than a cell over twice as wide. In 5 DFT repeats, a line at least half as long again changed the binding by 0.015 eV (3%) on average. In 11 random cases, a search twice as wide and from another seed changed none by over 0.03 eV (3%). On nine bindings in Al, Cu, Mo and W, eight of them in smaller cells, r²SCAN in VASP differed by 0.012 eV (2%) on average, and by at most 0.035 eV (9%). On 27 in Al, Nb and Ta it differed by 0.029 eV (4%) on average, and most for Fe, whose moments differed too: by 0.12 eV (14%) in Ta, and by 0.23 eV in Nb, where our DFT code found no binding. In 58 tests of r²SCAN, PBEsol and RPBE on small cells, these settings gave forces within 0.5% of those at 600 eV with the default cores.", "binding_energy_eV": {"PBEsol": 0.5, "r²SCAN": 0.48, "RPBE": 0.59}, "agreement": "All find attraction. They span 0.11 eV, or 21% of their mean size.", "structures_in_PBEsol": {"about": "Of the main states. Atoms are given in Å from the guest, with z along the line, and at the core y normal to {110}. The crystal's nearest neighbours are 2.83 Å apart. An interstitial's clean site is the six nearest atoms of the clean cell. A Löwdin charge depends on its basis, and suits only a comparison of the two places.", "clean_core": {"atoms_unlike_the_crystal's_by_common_neighbour_analysis_in_2.83_ang_of_line": {"other": 4}}, "at_the_core": {"ang_from_the_core's_middle": 1.6, "side": "away from the extra half-plane (stretched)", "clean_site's_Voronoi_volume_percent_over_the_crystal's": 4.2, "nearest_atoms": "4 Nb at 2.02–2.51 Å", "host_atoms_that_moved_over_0.3_bonds": 0, "Lowdin_charge_e": 0.18, "moment_added_to_the_cell_muB": 0.0, "atoms": ["He 0.00 0.00 0.00", "Nb -1.35 0.27 -1.48", "Nb -1.27 0.29 1.59", "Nb 2.17 0.31 -0.10", "Nb -0.84 -2.36 0.25", "Nb 0.39 2.55 0.73", "Nb 1.57 -2.25 1.18", "Nb 1.58 -2.24 -1.63", "Nb 0.38 2.50 -2.14", "Nb 1.92 0.28 2.75", "Nb 1.90 0.28 -2.95", "Nb -0.79 -2.26 -2.58", "Nb -2.46 2.56 -0.37", "Nb -3.23 -2.00 -0.58", "Nb -0.80 -2.26 3.07", "Nb -4.09 0.45 0.49"]}, "in_the_perfect_crystal": {"nearest_atoms": "4 Nb at 1.99–2.00 Å", "host_atoms_that_moved_over_0.3_bonds": 0, "Lowdin_charge_e": 0.24, "moment_added_to_the_cell_muB": 0.0, "atoms": ["He 0.00 0.00 0.00", "Nb 0.36 1.89 0.50", "Nb -1.09 -0.63 -1.55", "Nb -1.08 -0.65 1.55", "Nb 1.82 -0.64 -0.51", "Nb -2.36 1.76 -0.49", "Nb 0.34 1.76 -2.40", "Nb 1.70 -0.60 2.39", "Nb 0.35 -2.93 0.48", "Nb 0.34 1.74 3.30", "Nb -2.35 1.74 2.36", "Nb 3.02 1.74 1.42", "Nb 1.69 -0.59 -3.31", "Nb -3.69 -0.59 0.47", "Nb 3.02 1.73 -1.43", "Nb -2.35 -2.91 -0.48", "Nb 0.34 -2.92 -2.36"]}}, "run_times": ["PBEsol relaxation of the host alone in the dipole's cell, with a search for lower electronic states, in our DFT code (414 atoms): 89 s on one H100.", "a search of a defect's sites and shapes, with the learned potential PET-MAD, 2 runs (216 to 414 atoms): 114 to 476 s each on 16 vCPUs (AMD EPYC 9755, Intel Xeon).", "PBEsol relaxation of the defect in the dipole's cell, with a search for lower electronic states, in our DFT code, 4 runs (415 atoms): 89 to 95 s each on one H100.", "PBEsol single point of the host alone in the dipole's cell, on a finer mesh, in our DFT code (414 atoms): 35 s on one H100.", "PBEsol single point of the defect in the dipole's cell, on a finer mesh, in our DFT code (415 atoms): 33 s on one H100.", "r²SCAN single point of the defect in the dipole's cell, with a search for lower electronic states, in our DFT code (415 atoms): 127 s on one H100.", "r²SCAN single point of the host alone in the dipole's cell, with a search for lower electronic states, in our DFT code (414 atoms): 125 s on one H100.", "RPBE single point of the defect in the dipole's cell, with a search for lower electronic states, in our DFT code (415 atoms): 71 s on one H100.", "RPBE single point of the host alone in the dipole's cell, with a search for lower electronic states, in our DFT code (414 atoms): 71 s on one H100.", "PBEsol relaxation of the host alone in the perfect supercell, with a search for lower electronic states, in our DFT code (216 atoms): 707 s on 16 vCPUs (AMD EPYC).", "PBEsol relaxation of the defect in the perfect supercell, with a search for lower electronic states, in our DFT code, 2 runs (217 atoms): 27 to 29 s each on one H100.", "PBEsol single point of the host alone in the perfect supercell, on a finer mesh, in our DFT code (216 atoms): 22 s on one H200.", "PBEsol single point of the defect in the perfect supercell, on a finer mesh, in our DFT code (217 atoms): 21 s on one H100.", "r²SCAN single point of the defect in the perfect supercell, with a search for lower electronic states, in our DFT code (217 atoms): 41 s on one H100.", "r²SCAN single point of the host alone in the perfect supercell, with a search for lower electronic states, in our DFT code (216 atoms): 1,597 s on 16 vCPUs (AMD EPYC).", "RPBE single point of the defect in the perfect supercell, with a search for lower electronic states, in our DFT code (217 atoms): 25 s on one H100.", "RPBE single point of the host alone in the perfect supercell, with a search for lower electronic states, in our DFT code (216 atoms): 891 s on 16 vCPUs (AMD EPYC)."]}